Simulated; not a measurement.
{"material": "Fddd TiSi₂(001) on Fm-3m Cs₂PbCl₆(111)", "family": "metals on semiconductors and insulators", "design": {"substrate": "Cs2PbCl6", "film": "TiSi2", "fit": 1}, "method": "One abrupt interface between two stoichiometric slabs in vacuum, at 0 K, with the film strained to the substrate. Indices are on the axes of each space group's standard setting. Each crystal was relaxed beforehand in r²SCAN+rVV10 in VASP. The learned potential PET-MAD ranked its faces and endings, and with D3 chose the arrangement, and but for magnetic metals and some other magnets set the film's thinning and inner displacements and each slab's far face, which DFT holds as they are. r²SCAN+rVV10 in our DFT code (PAW, 480 eV, dipole correction) relaxed up to 6 Å on each side of the interface, and the same atoms of each slab alone, for up to three pairs of endings. The values are those of the pair with the highest work of separation less the cost of its two cuts, which is the potential's less what the bare slabs gain in DFT. Band edges are those of the unstrained bulk crystals in HSE06, plus any spin–orbit shift from r²SCAN in VASP, lined up by the atoms' potentials in each slab's middle, and followed to the interface along any field there.", "check_against_measurements": {"summary": "The barriers were compared with published measurements on 249 pairs, whatever face was measured and with a pair's two barriers related by its measured gap, and were 0.45 eV off for electrons and 0.53 for holes (root mean square), with the largest misses on wide gaps. Their differences between two substrates under one metal beat predicting none, though for electrons only narrowly without the gaps of over 5 eV, but those between two metals on one substrate didn't: they were 0.44 eV off against 0.38, though 70% of those measured at 0.2 eV or more had the right sign. The works were compared with those of 62 pairs, mostly from liquid drops on ceramics or glass and then raised by 28% (the median by which the solid metals' calculated surface energies exceed their liquids' measured surface tensions), and were 0.76 J/m² too high on average, most of all on nitrides, SiC and diamond, and their differences were worse than predicting none (1.04 against 0.54 J/m²). The dipole is unchecked. Where two metals' barriers were calculated to differ by 0.65 eV or more, the measured difference was typically a third of that, so a ranking of metals is the calculation's, and may not hold in real contacts. The 25 electron barriers that were calculated at 0.6 eV or less, with 1.5 eV or more for holes, were 0.5 eV too low on average. About a fifth of the library was added after this comparison: most of its magnets, ordered alloys and semimetals, every crystal of over 24 atoms, and those with Pr, Nd or a noble gas. Eleven electron barriers with those metals, seven of them Cr's, were then 0.77 eV off, or 0.43 without Cr on BN, which was 2.2 eV too low. Three more were stopped unfinished.", "properties": {"electron barrier": {"bar": "missed, with an error in a change of substrate of 0.63 eV, against a bar of 0.40 and 1.31 for predicting no change", "least_change_taken_as_resolved": "0.65 eV"}, "hole barrier": {"bar": "missed, with an error in a change of substrate of 0.80 eV, against a bar of 0.40 and 1.71 for predicting no change", "least_change_taken_as_resolved": "0.8 eV"}}, "failed": {"a barrier's change between two metals on one substrate": "an error of 0.44 eV, against a bar of 0.40 and 0.38 for predicting no change", "work of separation": "an error in a change of 1.04 J/m², against a bar of 0.45 and 0.54 for predicting no change"}}, "known_limit": "Against measurements of liquid metals on crystals with a gap, this method's works of separation did worse than predicting no change. They are those of ideal, clean faces, and can be many times the measured ones, above all on diamond, SiC and nitrides. Our DFT code often warns that a k-mesh, which is shifted off Γ, lacks the crystal's symmetry. For 107 bulk crystals with that warning, the HSE06 gaps were within 0.1 eV of VASP's. Its effect on the slabs is untested.", "warnings": ["Nothing tests how far the two crystals would react in time, or whether this interface could be grown. Other faces, endings or oxygen contents can give very different values."], "caution": "Some of these results are doubtful; see the notes after them.", "substrate": {"formula": "Cs2PbCl6", "space_group": "Fm-3m", "lattice_lengths_A": [10.377, 10.377, 10.377], "face": "(111)", "cells_in_the_ending": 1, "outer_planes_before_relaxing": "CsCl₃, Pb at 1.5 Å, CsCl₃ at 3.0 Å", "on_the_relaxed_bare_face": "each element's outermost atom lies at a depth of 0.0 Å for Cl, 0.1 Å for Cs and 1.4 Å for Pb", "hse06_gap_eV": 2.42, "r2scan_rvv10_gap_without_spin_orbit_coupling_eV": 1.59, "spin_orbit_coupling_included": true, "bare_ionisation_energy_eV": 7.78, "bare_electron_affinity_eV": 5.36}, "film": {"formula": "TiSi2", "space_group": "Fddd", "lattice_lengths_A": [4.777, 8.226, 8.508], "face": "(001)", "cells_in_the_ending": 1, "outer_planes_before_relaxing": "TiSi₂, TiSi₂ at 2.1 Å", "on_the_relaxed_bare_face": "each element's outermost atom lies at a depth of 0.0 Å for Si and 0.0 Å for Ti", "note": "The lattice lengths are the unstrained crystal's, and the bare levels the strained film's.", "bare_work_function_eV": 3.63}, "fit": "7 cells of TiSi₂(001) on 3 of Cs₂PbCl₆(111), with [210] along [1-21], in 139.9 Å² and 234 atoms; the film is strained by +1.1% and +0.5% in the plane and +0.0% along its normal", "values": {"electron_barrier_eV": -0.3, "hole_barrier_eV": 2.72, "work_of_separation_J_per_m2": 1.77, "shortest_distance_across_A": 2.32, "interface_dipole_eV": -1.43}, "standard_errors": {"electron_barrier_eV": 0.3, "hole_barrier_eV": 0.3, "interface_dipole_eV": 0.3}, "definitions": {"electron_barrier_eV": "The substrate's conduction edge less the Fermi level.", "hole_barrier_eV": "The Fermi level less the substrate's valence edge.", "work_of_separation_J_per_m2": "The energy to part the interface into two relaxed slabs, with the film still strained.", "shortest_distance_across_A": "The shortest distance between an atom of the substrate and one of the film.", "interface_dipole_eV": "How far joining raises the film's levels against the substrate's, from where a common vacuum level puts them.", "standard_errors": "Rough allowances for tied endings, a field in a slab, charge in r²SCAN's bands or a semimetal's gap on the k-mesh. They aren't statistical, and leave out the method's own error."}, "search": ["the learned potential PET-MAD, with D3's dispersion, relaxed 32 placings, and has a work of separation of 1.80 J/m² for this one", "Cs₂PbCl₆ ends, before relaxing and in one cell of its face, in CsCl₃, Pb at 1.5 Å, CsCl₃ at 3.0 Å", "TiSi₂ ends, before relaxing and in one cell of its face, in TiSi₂, TiSi₂ at 2.1 Å"], "other_endings": [], "bonding": "shortest distance across 2.32 Å (Ti–Cl, the film's atom first); contacts within 1.17 times their covalent radii and 0.7 Å of both atoms' shortest: Ti–Cl 6.4 per nm² at 2.32–2.67 Å, Si–Cl 1.4 per nm² at 2.37–2.38 Å, Si–Cs 0.7 per nm² at 4.05 Å", "structure": {"cell_A": [[0.0, 12.709, 0.0], [-11.006, -6.354, 0.0], [0.0, 0.0, 50.4]], "symbols": "Cs Cl Cl Cl Pb Cl Cl Cl Cs Cs Cl Cl Cl Pb Cl Cl Cl Cs Cs Cl Cl Cl Pb Cl Cl Cl Cs Cs Cl Cl Cl Pb Cl Cl Cl Cs Cs Cl Cl Cl Pb Cl Cl Cl Cs Cs Cl Cl Cl Pb Cl Cl Cl Cs Cs Cl Cl Cl Pb Cl Cl Cl Cs Cs Cl Cl Cl Pb Cl Cl Cl Cs Cs Cl Cl Cl Pb Cl Cl Cl Cs Cs Cl Cl Cl Pb Cl Cl Cl Cs Cs Cl Cl Cl Pb Cl Cl Cl Cs Cs Cl Cl Cl Pb Cl Cl Cl Cs Ti Si Si Ti Si Si Ti Si Si Ti Si Si Ti Si Si Ti Si Si Ti Si Si Ti Si Si Ti Si Si Ti Si Si Ti Si Si Ti Si Si Ti Si Si Ti Si Si Ti Si Si Ti Si Si Ti Si Si Ti Si Si Ti Si Si Ti Si Si Ti Si Si Ti Si Si Ti Si Si Ti Si Si Ti Si Si Ti Si Si Ti Si Si Ti Si Si Ti Si Si Ti Si Si Ti Si Si Ti Si Si Ti Si Si Ti Si Si Ti Si Si Ti Si Si Ti Si Si Ti Si Si Ti Si Si Ti Si Si Ti Si Si Ti Si Si", "substrate_atoms": 108, "positions_from_the_learned_potential_A": [[-7.34, 4.24, 7.55], [-1.81, 1.05, 7.47], [-3.68, 4.27, 7.46], [-5.53, 1.05, 7.46], [-7.34, 0.01, 8.9], [-9.22, 5.33, 10.4], [-7.34, 2.07, 10.4], [-5.46, 5.33, 10.39], [-3.67, 2.12, 10.47], [-7.34, 0.0, 13.46], [-5.47, 3.16, 13.49], [-3.67, 0.04, 13.49], [-1.87, 3.16, 13.49], [-3.67, 2.12, 14.96], [-1.87, 1.08, 16.43], [-3.67, 4.2, 16.43], [-5.47, 1.08, 16.43], [-7.34, 4.24, 16.46], [-3.67, 2.12, 19.45], [-9.14, 5.27, 19.48], [-7.34, 2.16, 19.48], [-5.54, 5.27, 19.48], [-7.34, 4.24, 20.95], [-5.54, 3.2, 22.42], [-7.34, 6.31, 22.42], [-9.14, 3.2, 22.42], [-7.34, 0.0, 22.45], [-7.4, 4.35, 25.18], [-1.85, 1.13, 26.14], [-3.68, 4.31, 25.69], [-5.59, 0.88, 25.44], [-7.39, -0.02, 27.08], [-8.72, 5.73, 30.37], [-7.16, 2.72, 29.98], [-4.01, 4.84, 30.37], [-4.37, 2.16, 28.17], [-11.01, -2.12, 7.55], [-5.48, 7.41, 7.47], [-7.35, -2.08, 7.46], [-9.2, -5.3, 7.46], [-0.0, 0.01, 8.9], [-1.88, 5.33, 10.4], [-0.0, 2.07, 10.4], [-9.13, -1.03, 10.39], [-7.34, -4.23, 10.47], [0.0, 0.0, 13.46], [-9.14, -3.2, 13.49], [-7.34, 6.4, 13.49], [-5.54, -3.2, 13.49], [-7.34, -4.24, 14.96], [-5.54, 7.43, 16.43], [-7.34, -2.16, 16.43], [-9.14, -5.27, 16.43], [-11.01, -2.12, 16.46], [-7.34, -4.24, 19.45], [-1.8, 5.27, 19.48], [0.0, 2.16, 19.48], [-9.21, -1.08, 19.48], [0.0, 4.24, 20.95], [-9.21, -3.16, 22.42], [-0.0, 6.31, 22.42], [-1.8, 3.2, 22.42], [0.0, 0.0, 22.45], [-0.01, 4.16, 25.24], [-5.29, 7.55, 25.77], [-7.41, -2.23, 25.84], [-9.1, 7.45, 26.2], [-0.01, 0.11, 27.69], [-1.98, 1.62, 30.11], [-9.74, -3.94, 30.39], [-10.31, -0.76, 29.95], [-6.93, 8.49, 28.58], [-3.67, -2.12, 7.55], [-9.15, 1.05, 7.47], [-0.01, 10.63, 7.46], [-1.86, 7.41, 7.46], [-3.67, 6.36, 8.9], [-5.55, -1.03, 10.4], [-3.67, 8.42, 10.4], [-1.79, -1.03, 10.39], [-0.0, 8.48, 10.47], [-3.67, 6.35, 13.46], [-1.8, 9.51, 13.49], [-0.0, 6.4, 13.49], [-9.21, 3.16, 13.49], [-11.01, 2.12, 14.96], [-9.21, 1.08, 16.43], [-0.0, 10.55, 16.43], [-1.8, 7.43, 16.43], [-3.67, 10.59, 16.46], [-11.01, 2.12, 19.45], [-5.47, -1.08, 19.48], [-3.67, 8.51, 19.48], [-1.87, -1.08, 19.48], [-3.67, 10.59, 20.95], [-1.87, 9.55, 22.42], [-3.67, -0.04, 22.42], [-5.47, -3.16, 22.42], [-3.67, 6.35, 22.45], [-3.47, 10.64, 25.27], [-9.18, 1.03, 25.55], [-10.96, 4.38, 26.09], [-1.58, 7.42, 26.11], [-3.57, 6.35, 27.3], [-5.59, -1.3, 29.94], [-3.92, 8.16, 30.34], [-1.25, 10.69, 30.06], [-10.33, 2.21, 28.54], [-4.82, 8.88, 42.94], [-4.17, -1.08, 42.93], [-2.32, 9.75, 42.93], [-5.61, -1.57, 40.86], [-2.99, -0.64, 40.82], [-3.5, 9.3, 40.82], [-3.24, 10.68, 38.72], [-1.12, 8.86, 38.73], [-5.37, -0.19, 38.73], [-2.46, 8.41, 36.64], [-4.59, -2.47, 36.61], [-1.92, 11.12, 36.63], [-4.83, 8.86, 34.45], [-4.34, -1.13, 34.54], [-2.21, 9.8, 34.55], [-0.92, 10.27, 32.34], [-3.15, -0.72, 32.51], [-3.38, 9.33, 32.4], [-7.96, 5.24, 42.94], [-7.32, 8.0, 42.93], [-5.47, 6.12, 42.93], [-8.75, 7.51, 40.86], [-6.14, 8.44, 40.82], [-6.65, 5.67, 40.82], [-6.39, 7.05, 38.72], [-4.26, 5.22, 38.73], [-8.52, -3.82, 38.73], [-5.6, 4.79, 36.64], [-7.73, 6.61, 36.62], [-5.04, 7.5, 36.61], [-7.98, 5.24, 34.47], [-7.45, 7.94, 34.52], [-5.32, 6.18, 34.53], [-3.99, 6.57, 32.29], [-6.34, 8.42, 32.44], [-6.49, 5.7, 32.52], [-3.25, 4.34, 42.94], [-2.6, 7.09, 42.93], [-0.75, 5.21, 42.93], [-4.03, 6.6, 40.86], [-1.42, 7.53, 40.82], [-1.93, 4.76, 40.82], [-1.67, 6.15, 38.72], [-10.55, -2.04, 38.73], [-3.8, 7.98, 38.73], [-0.88, 3.89, 36.65], [-3.02, 5.71, 36.62], [-0.33, 6.58, 36.64], [-3.23, 4.33, 34.47], [-2.69, 7.02, 34.51], [-0.59, 5.27, 34.54], [-10.32, -0.6, 32.27], [-1.45, 7.55, 32.48], [-1.73, 4.79, 32.49], [-0.1, 7.97, 42.94], [-10.46, 4.37, 42.93], [-8.61, 2.48, 42.93], [-0.89, 10.23, 40.86], [-9.28, 4.81, 40.82], [-9.79, 2.04, 40.82], [-9.53, 3.42, 38.72], [-7.4, 1.59, 38.73], [-0.66, 11.61, 38.73], [-8.75, 1.16, 36.63], [-10.87, 3.0, 36.64], [-8.19, 3.86, 36.62], [-0.1, 7.97, 34.56], [-10.62, 4.31, 34.57], [-8.51, 2.55, 34.5], [-7.15, 2.95, 32.34], [-9.41, 4.7, 32.41], [-9.77, 2.1, 32.43], [-6.39, 0.71, 42.94], [-5.74, 3.46, 42.93], [-3.9, 1.58, 42.93], [-7.18, 2.97, 40.86], [-4.56, 3.9, 40.82], [-5.08, 1.13, 40.82], [-4.82, 2.52, 38.72], [-2.69, 0.69, 38.73], [-6.95, 4.35, 38.73], [-4.04, 0.25, 36.64], [-6.16, 2.09, 36.62], [-3.48, 2.97, 36.62], [-6.39, 0.72, 34.51], [-5.88, 3.4, 34.55], [-3.76, 1.63, 34.54], [-2.39, 2.01, 32.36], [-4.66, 3.8, 32.42], [-4.93, 1.2, 32.46], [-1.67, -0.2, 42.94], [-1.03, 2.55, 42.93], [-10.19, -5.68, 42.93], [-2.46, 2.06, 40.86], [-10.85, -3.36, 40.82], [-0.36, 0.22, 40.82], [-0.1, 1.61, 38.72], [-8.98, 6.13, 38.73], [-2.23, 3.44, 38.73], [-10.32, 5.7, 36.65], [-1.43, 1.18, 36.63], [-9.76, -4.3, 36.63], [-1.7, -0.2, 34.54], [-1.15, 2.51, 34.57], [-10.05, -5.64, 34.56], [-8.78, 7.46, 32.3], [-10.92, -3.51, 32.45], [-0.25, 0.26, 32.57], [-9.53, -2.93, 42.94], [-8.89, -0.17, 42.93], [-7.04, -2.05, 42.93], [-10.32, -0.66, 40.86], [-7.71, 0.27, 40.82], [-8.22, -2.5, 40.82], [-7.96, -1.12, 38.72], [-5.83, -2.95, 38.73], [-10.09, 0.71, 38.73], [-7.18, -3.39, 36.63], [-9.3, -1.55, 36.62], [-6.63, -0.67, 36.62], [-9.54, -2.93, 34.5], [-9.03, -0.22, 34.52], [-6.9, -1.99, 34.54], [-5.64, -1.53, 32.28], [-7.84, 0.28, 32.49], [-8.13, -2.34, 32.51]], "relaxed_positions_A": [[-7.34, 4.24, 7.55], [-1.81, 1.05, 7.47], [-3.68, 4.27, 7.46], [-5.53, 1.05, 7.46], [-7.34, 0.01, 8.9], [-9.22, 5.33, 10.4], [-7.34, 2.07, 10.4], [-5.46, 5.33, 10.39], [-3.67, 2.12, 10.47], [-7.34, 0.0, 13.46], [-5.47, 3.16, 13.49], [-3.67, 0.04, 13.49], [-1.87, 3.16, 13.49], [-3.67, 2.12, 14.96], [-1.87, 1.08, 16.43], [-3.67, 4.2, 16.43], [-5.47, 1.08, 16.43], [-7.34, 4.24, 16.46], [-3.67, 2.12, 19.45], [-9.14, 5.27, 19.48], [-7.34, 2.16, 19.48], [-5.54, 5.27, 19.48], [-7.34, 4.24, 20.95], [-5.54, 3.2, 22.42], [-7.34, 6.31, 22.42], [-9.14, 3.2, 22.42], [-7.34, 0.0, 22.45], [-7.39, 4.36, 25.19], [-1.85, 1.13, 26.18], [-3.68, 4.3, 25.6], [-5.59, 0.89, 25.41], [-7.39, -0.03, 27.04], [-8.31, 6.01, 30.15], [-7.25, 2.67, 29.94], [-3.99, 4.77, 30.3], [-4.43, 2.2, 28.13], [-11.01, -2.12, 7.55], [-5.48, 7.41, 7.47], [-7.35, -2.08, 7.46], [-9.2, -5.3, 7.46], [-0.0, 0.01, 8.9], [-1.88, 5.33, 10.4], [-0.0, 2.07, 10.4], [-9.13, -1.03, 10.39], [-7.34, -4.23, 10.47], [0.0, 0.0, 13.46], [-9.14, -3.2, 13.49], [-7.34, 6.4, 13.49], [-5.54, -3.2, 13.49], [-7.34, -4.24, 14.96], [-5.54, 7.43, 16.43], [-7.34, -2.16, 16.43], [-9.14, -5.27, 16.43], [-11.01, -2.12, 16.46], [-7.34, -4.24, 19.45], [-1.8, 5.27, 19.48], [0.0, 2.16, 19.48], [-9.21, -1.08, 19.48], [0.0, 4.24, 20.95], [-9.21, -3.16, 22.42], [0.0, 6.31, 22.42], [-1.8, 3.2, 22.42], [0.0, 0.0, 22.45], [-0.02, 4.17, 25.24], [-5.32, 7.52, 25.78], [-7.4, -2.19, 25.68], [-9.13, 7.5, 26.14], [0.03, 0.12, 27.69], [-2.02, 1.62, 30.06], [-9.8, -3.87, 30.33], [-10.31, -0.71, 29.91], [-6.97, 8.65, 28.48], [-3.67, -2.12, 7.55], [-9.15, 1.05, 7.47], [-0.01, 10.63, 7.46], [-1.86, 7.41, 7.46], [-3.67, 6.36, 8.9], [-5.55, -1.03, 10.4], [-3.67, 8.42, 10.4], [-1.79, -1.03, 10.39], [-0.0, 8.48, 10.47], [-3.67, 6.35, 13.46], [-1.8, 9.51, 13.49], [0.0, 6.4, 13.49], [-9.21, 3.16, 13.49], [-11.01, 2.12, 14.96], [-9.21, 1.08, 16.43], [0.0, 10.55, 16.43], [-1.8, 7.43, 16.43], [-3.67, 10.59, 16.46], [-11.01, 2.12, 19.45], [-5.47, -1.08, 19.48], [-3.67, 8.51, 19.48], [-1.87, -1.08, 19.48], [-3.67, 10.59, 20.95], [-1.87, 9.55, 22.42], [-3.67, -0.04, 22.42], [-5.47, -3.16, 22.42], [-3.67, 6.35, 22.45], [-3.5, 10.62, 25.25], [-9.16, 1.05, 25.53], [-10.94, 4.42, 26.02], [-1.62, 7.45, 25.99], [-3.55, 6.32, 27.26], [-5.59, -1.25, 29.93], [-4.02, 8.05, 30.18], [-1.27, 10.71, 30.01], [-10.42, 2.21, 28.45], [-4.82, 8.87, 42.98], [-4.17, -1.09, 42.97], [-2.33, 9.74, 42.97], [-5.61, -1.58, 40.9], [-2.99, -0.64, 40.86], [-3.51, 9.29, 40.86], [-3.25, 10.68, 38.76], [-1.12, 8.85, 38.77], [-5.38, -0.2, 38.77], [-2.46, 8.39, 36.65], [-4.58, -2.48, 36.65], [-1.92, 11.12, 36.65], [-4.83, 8.87, 34.47], [-4.34, -1.14, 34.55], [-2.18, 9.79, 34.55], [-0.91, 10.26, 32.29], [-3.16, -0.71, 32.51], [-3.38, 9.36, 32.46], [-7.96, 5.24, 42.98], [-7.32, 7.99, 42.97], [-5.47, 6.11, 42.97], [-8.75, 7.5, 40.9], [-6.14, 8.43, 40.86], [-6.65, 5.66, 40.86], [-6.39, 7.05, 38.76], [-4.26, 5.22, 38.77], [-8.52, -3.83, 38.77], [-5.6, 4.78, 36.65], [-7.73, 6.61, 36.65], [-5.05, 7.48, 36.64], [-7.95, 5.21, 34.48], [-7.46, 7.94, 34.51], [-5.32, 6.16, 34.52], [-4.01, 6.6, 32.24], [-6.3, 8.36, 32.45], [-6.5, 5.69, 32.46], [-3.25, 4.33, 42.98], [-2.6, 7.08, 42.97], [-0.75, 5.2, 42.97], [-4.04, 6.59, 40.9], [-1.42, 7.53, 40.86], [-1.93, 4.75, 40.86], [-1.68, 6.14, 38.76], [-10.55, -2.05, 38.77], [-3.8, 7.97, 38.77], [-0.88, 3.87, 36.66], [-3.02, 5.7, 36.63], [-0.34, 6.56, 36.67], [-3.23, 4.31, 34.45], [-2.7, 7.02, 34.49], [-0.61, 5.26, 34.54], [-10.33, -0.61, 32.24], [-1.45, 7.56, 32.44], [-1.73, 4.77, 32.47], [-0.1, 7.96, 42.98], [-10.46, 4.36, 42.97], [-8.62, 2.48, 42.97], [-0.89, 10.22, 40.9], [-9.28, 4.8, 40.86], [-9.8, 2.03, 40.86], [-9.54, 3.42, 38.76], [-7.41, 1.59, 38.77], [-0.66, 11.6, 38.77], [-8.76, 1.15, 36.65], [-10.87, 2.99, 36.68], [-8.2, 3.85, 36.65], [-0.11, 7.96, 34.58], [-10.62, 4.31, 34.56], [-8.51, 2.52, 34.5], [-7.19, 2.95, 32.28], [-9.43, 4.71, 32.49], [-9.81, 2.08, 32.45], [-6.39, 0.7, 42.98], [-5.75, 3.45, 42.97], [-3.9, 1.57, 42.97], [-7.18, 2.96, 40.9], [-4.57, 3.89, 40.86], [-5.08, 1.12, 40.86], [-4.82, 2.51, 38.76], [-2.69, 0.68, 38.77], [-6.95, 4.34, 38.77], [-4.04, 0.24, 36.66], [-6.16, 2.08, 36.64], [-3.48, 2.96, 36.65], [-6.4, 0.7, 34.48], [-5.89, 3.41, 34.53], [-3.74, 1.61, 34.54], [-2.39, 1.99, 32.32], [-4.68, 3.84, 32.37], [-4.9, 1.22, 32.47], [-1.68, -0.21, 42.98], [-1.03, 2.54, 42.97], [-10.19, -5.69, 42.97], [-2.46, 2.06, 40.9], [-10.86, -3.37, 40.86], [-0.36, 0.22, 40.86], [-0.1, 1.6, 38.76], [-8.98, 6.12, 38.77], [-2.23, 3.43, 38.77], [-10.32, 5.69, 36.66], [-1.44, 1.17, 36.65], [-9.77, -4.31, 36.65], [-1.67, -0.22, 34.51], [-1.15, 2.51, 34.55], [-10.02, -5.64, 34.54], [-8.75, 7.44, 32.23], [-10.92, -3.5, 32.39], [-0.2, 0.27, 32.53], [-9.54, -2.93, 42.98], [-8.89, -0.18, 42.97], [-7.04, -2.06, 42.97], [-10.33, -0.67, 40.9], [-7.71, 0.26, 40.86], [-8.22, -2.51, 40.86], [-7.96, -1.12, 38.76], [-5.84, -2.95, 38.77], [-10.09, 0.71, 38.77], [-7.18, -3.4, 36.65], [-9.3, -1.57, 36.65], [-6.63, -0.68, 36.65], [-9.54, -2.94, 34.48], [-9.05, -0.24, 34.53], [-6.89, -2.01, 34.55], [-5.62, -1.53, 32.28], [-7.88, 0.24, 32.49], [-8.08, -2.38, 32.5]], "largest_force_eV_per_A": 0.048}, "notes_on_the_results": {"warnings": ["The Fermi level has reached r²SCAN's own conduction band, whose carriers hold it back, so the barriers are less sure. The edges are read just behind the relaxed atoms.", "A negative barrier's size isn't reliable, since the edges were corrected after the charge had settled, and the k-mesh misses the band's extremum. It means that there is little or no barrier, and that the other is about the gap.", "The joined cell has rearranged, moving an atom of Cl in Cs₂PbCl₆ by 4.0 Å, and another search could end elsewhere.", "The crystals have begun to react or mix, and the values include that. These atoms have lost at least half of their shortest bonds to their own crystal, and are bonded to the other: 7 Cl of Cs₂PbCl₆ (from Pb to Ti) and 2 Cl of Cs₂PbCl₆ (from Pb to Si)."]}, "run_times": ["structure search with the learned potential PET-MAD and D3 (234 atoms): 401 s on 16 vCPUs (AMD EPYC).", "r²SCAN+rVV10 potentials and edges of a bulk crystal in our DFT code (9 atoms): 6 s on 16 vCPUs (AMD EPYC).", "HSE06 band edges of a bulk crystal in our DFT code (9 atoms): 17 s on 16 vCPUs (Intel Xeon).", "r²SCAN+rVV10 relaxation of a slab in our DFT code, 3 runs (108 to 234 atoms): 58 to 861 s each on 16 vCPUs (AMD EPYC, Intel Xeon).", "r²SCAN+rVV10 single point of a slab in our DFT code (234 atoms): 428 s on 60 vCPUs (Intel Xeon).", "r²SCAN+rVV10 single point of a slab in our DFT code, 2 runs (108 to 126 atoms): 46 to 298 s each on 16 vCPUs (AMD EPYC, Intel Xeon)."]}